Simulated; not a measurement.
{"material": "amorphous Si₄₇Al₄₆Ti₇ oxynitride with 11% N", "family": "silicate, aluminate and oxynitride glasses", "design": {"Al": 46, "Mg": 0, "Sr": 0, "La": 0, "Y": 0, "Sc": 0, "Ta": 0, "Ti": 7, "nitrogen": 11}, "nominal_atomic_percent": {"Si": 17.55, "Al": 17.18, "Ti": 2.61, "O": 55.76, "N": 6.89}, "method": "One small cell of this glass, which a learned potential quenched from the melt. r²SCAN in the DFT code relaxed the atoms without spin, in a cell whose volume the potential had set, and HSE06 was run on the result. A gap lies between a cell's highest filled and lowest empty levels at Γ, so tail and defect states count. The formation energy is from the elements' crystals and O₂ and N₂ molecules, with no correction. The quench is many orders of magnitude faster than any real melt's, and the glass has no hydrogen or pores, so a deposited film may be denser or lighter. This composition may crystallise, unmix or lose nitrogen when it is really melted.", "check_against_measurements": "None of these values has been checked against measurements.", "atoms_in_the_cell": {"Al": 13, "N": 5, "O": 44, "Si": 14, "Ti": 2}, "shows_crystalline_order": false, "formation_energy_ev_per_atom": -2.797, "r2scan_gap_ev": 2.654, "hse06_gap_ev": 3.882, "relaxation": {"converged": true, "steps": 10, "energy_change_ev": -0.123, "largest_force_left_ev_per_angstrom": 0.04}, "structure_from_the_learned_potential": {"cubic_cell_side_angstrom": 10.041, "positions_angstrom": {"Al": [[1.077, 10.023, 0.582], [7.865, 7.138, 9.575], [9.426, 4.717, 6.65], [5.895, 9.937, 6.11], [8.639, 9.116, 1.251], [3.401, 1.102, 5.949], [6.414, 6.602, 1.72], [6.5, 4.889, 8.531], [2.38, 4.46, 1.86], [6.945, 6.662, 6.336], [3.992, 0.293, 1.102], [1.912, 1.492, 3.139], [2.092, 4.061, 8.577]], "N": [[0.486, 8.466, 1.563], [2.812, 5.426, 7.447], [2.014, 8.222, 6.668], [9.615, 7.829, 4.202], [2.503, 8.165, 3.731]], "O": [[9.572, 9.554, 6.904], [0.273, 6.131, 7.064], [7.476, 6.264, 3.067], [8.614, 8.983, 9.356], [2.306, 0.982, 1.473], [8.089, 9.498, 2.912], [1.634, 7.209, 9.082], [9.313, 6.278, 0.114], [5.723, 2.728, 3.867], [3.229, 1.947, 4.35], [6.858, 8.24, 5.498], [3.143, 2.725, 8.359], [4.618, 0.986, 9.677], [9.494, 0.796, 1.073], [9.895, 5.297, 3.311], [4.005, 4.253, 5.212], [7.416, 6.688, 7.981], [8.1, 4.113, 7.863], [1.823, 0.815, 6.474], [5.702, 3.314, 8.712], [8.252, 5.769, 5.476], [8.771, 3.176, 0.308], [4.83, 1.375, 6.966], [4.172, 9.506, 5.556], [4.928, 0.534, 2.556], [0.831, 0.22, 3.689], [3.401, 8.663, 1.159], [0.402, 3.596, 8.116], [7.286, 7.972, 1.011], [5.635, 5.459, 6.898], [6.705, 0.613, 4.649], [1.394, 3.267, 2.967], [3.833, 3.854, 2.526], [4.861, 6.912, 2.457], [2.338, 6.261, 1.969], [7.117, 1.635, 1.889], [9.945, 3.649, 5.33], [6.544, 5.743, 0.104], [6.983, 9.902, 7.453], [4.054, 6.873, 5.526], [1.799, 4.551, 0.23], [9.017, 2.762, 2.963], [8.77, 1.505, 8.392], [1.256, 9.906, 8.901]], "Si": [[3.131, 8.195, 5.343], [8.788, 6.329, 3.967], [6.178, 1.298, 3.196], [3.398, 7.536, 2.332], [4.635, 2.126, 8.516], [4.07, 5.443, 6.324], [1.188, 9.646, 7.302], [8.608, 2.118, 1.537], [9.033, 3.045, 8.742], [10.027, 3.736, 3.745], [1.685, 6.728, 7.508], [8.448, 9.987, 8.066], [0.851, 8.641, 3.31], [4.228, 3.284, 3.958]], "Ti": [[8.273, 9.19, 4.611], [0.908, 6.694, 0.576]]}}, "structure_relaxed_by_dft": {"cubic_cell_side_angstrom": 10.041, "positions_angstrom": {"Al": [[1.078, 10.03, 0.59], [7.831, 7.133, 9.598], [9.421, 4.687, 6.643], [5.888, 10.011, 6.111], [8.638, 9.117, 1.253], [3.396, 1.117, 5.972], [6.414, 6.604, 1.741], [6.504, 4.905, 8.541], [2.372, 4.476, 1.85], [6.98, 6.654, 6.332], [4.015, 0.268, 1.085], [1.918, 1.488, 3.142], [2.08, 4.047, 8.571]], "N": [[0.478, 8.484, 1.567], [2.81, 5.418, 7.443], [2.009, 8.217, 6.659], [9.613, 7.839, 4.208], [2.511, 8.18, 3.721]], "O": [[9.589, 9.551, 6.93], [0.264, 6.11, 7.043], [7.507, 6.251, 3.055], [8.603, 8.991, 9.366], [2.326, 0.973, 1.48], [8.099, 9.533, 2.921], [1.606, 7.19, 9.052], [9.308, 6.307, 0.145], [5.724, 2.737, 3.84], [3.232, 1.95, 4.356], [6.91, 8.195, 5.441], [3.13, 2.706, 8.359], [4.645, 0.991, 9.674], [9.487, 0.813, 1.078], [9.917, 5.291, 3.354], [4.017, 4.256, 5.222], [7.435, 6.682, 7.984], [8.097, 4.108, 7.871], [1.819, 0.821, 6.483], [5.669, 3.353, 8.74], [8.262, 5.724, 5.467], [8.76, 3.191, 0.313], [4.843, 1.401, 6.962], [4.171, 9.514, 5.575], [4.921, 0.512, 2.56], [0.819, 0.222, 3.699], [3.428, 8.636, 1.136], [0.391, 3.574, 8.116], [7.26, 7.997, 1.024], [5.641, 5.482, 6.894], [6.7, 0.611, 4.636], [1.38, 3.256, 2.968], [3.821, 3.86, 2.522], [4.856, 6.886, 2.479], [2.335, 6.269, 1.965], [7.094, 1.628, 1.869], [9.951, 3.592, 5.337], [6.559, 5.768, 0.11], [7.007, 9.873, 7.412], [4.052, 6.876, 5.517], [1.777, 4.585, 0.219], [8.983, 2.78, 2.964], [8.737, 1.499, 8.413], [1.287, 9.917, 8.91]], "Si": [[3.133, 8.2, 5.339], [8.796, 6.318, 3.979], [6.168, 1.293, 3.191], [3.403, 7.525, 2.323], [4.633, 2.143, 8.535], [4.078, 5.455, 6.329], [1.193, 9.642, 7.313], [8.591, 2.126, 1.536], [9.022, 3.041, 8.748], [10.022, 3.724, 3.755], [1.673, 6.713, 7.475], [8.452, 9.979, 8.071], [0.856, 8.646, 3.295], [4.23, 3.295, 3.954]], "Ti": [[8.293, 9.183, 4.602], [0.908, 6.676, 0.537]]}}, "run_times": ["a learned potential's quench at 7 K/ps in LAMMPS, 4 melts to a run, 4 runs (399 atoms): 3,558 to 4,199 s each on 4 vCPUs (AMD EPYC).", "a learned potential's quench of 6 small cells in LAMMPS (80 atoms): 260 s on 4 vCPUs (AMD EPYC).", "r²SCAN relaxation, 6 runs (78 to 80 atoms): 36 to 132 s each on 16 vCPUs (Intel Xeon).", "r²SCAN single point, 6 runs (78 to 80 atoms): 8 to 12 s each on 16 vCPUs (Intel Xeon).", "HSE06 single point, 6 runs (78 to 80 atoms): 23 to 40 s each on 16 vCPUs (Intel Xeon)."]}